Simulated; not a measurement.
{"formula": "Sc10RuAl3", "space_group": "P6_3/mmc", "property": "plasma frequency and Fermi velocity", "method": {"name": "r²SCAN", "program": "The DFT code and BoltzTraP2 26.3.1", "known_error": "In our tests on 28 metals, its plasma frequencies missed the measured ones by 13% in the median and were mostly too high, most of all in the magnets Fe and FeSn, at 1.7 and 2.6 times the measured."}, "notes": ["BoltzTraP2 interpolated the bands from 216 irreducible k-points. The sums over the Fermi surface are at 300 K, without spin–orbit coupling. The plasma frequency is Drude's, unscreened. All electrons are taken to have one mean free path λ, which isn't calculated. Correlations that make electrons heavier are left out."], "values": {"plasma_frequency_eV": 1.62, "rms_fermi_velocity_1e5_m_per_s": 1.81, "resistivity_times_mean_free_path_1e-16_ohm_m2": 37.3, "lowest_plasma_frequency_eV": 1.56, "highest_plasma_frequency_eV": 1.65, "resistivity_times_mean_free_path_along_best_axis_1e-16_ohm_m2": 35.8, "resistivity_times_mean_free_path_along_worst_axis_1e-16_ohm_m2": 40.8}, "structure": {"cell": {"a": 8.895, "c": 8.924}, "sites": [["Sc", "2a", 0, 0, 0], ["Sc", "6h", 0.5398, 0.0796, 0.25], ["Sc", "12k", 0.2076, 0.4152, 0.0576], ["Ru", "2c", "1/3", "2/3", 0.25], ["Al", "6h", 0.8868, 0.7736, 0.25]], "relaxed_in": "r²SCAN", "starting_structure": "a guess, made by putting other elements into another crystal's structure, and relaxing or resizing it with learned potentials"}, "ground_state": {"method": "r²SCAN", "program": "dft", "energy_above_hull_meV_per_atom": 6, "magnetic_order": "none"}, "notes_on_the_results": {"notes": ["The plasma frequency is 1.65 eV in the ab plane and 1.56 along c, with a root mean square of 1.62. On their own k-mesh, these sums have 0.67 states per eV and atom at the Fermi level.", "The resistivity times λ is 35.8 × 10⁻¹⁶ Ω m² in the ab plane and 40.8 along c, with a harmonic mean of 37.3."]}, "run_times": {"this_property": ["r²SCAN single point with band energies, 7 runs (28 atoms, 5×5×5 k-mesh): from 12 s (bands at 24 k-points) to 1.9 min (bands at 320 k-points) on 16 vCPUs, summing to 7.2 min.", "BoltzTraP2, band interpolation and Boltzmann transport, 4 runs (28 atoms, 16 bands): from 2 s (50 irreducible k-points) to 4 s (216 irreducible k-points) on 4 vCPUs (AMD EPYC), summing to 12 s.", "Together these used 1.9 vCPU-hours."]}}